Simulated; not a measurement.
{"reaction": "BBr2OCH3 + CH3OH → BBr(OCH3)2 + HBr", "what": "Protolysis in the gas: the CH3O of CH3OH takes the place of Br on B, and that leaves with its H.", "about": "One reaction of two uncharged molecules in the gas. The first is a precursor for atomic layer or chemical vapour deposition, a fragment of one or the product of its earlier exchanges, and the other a co-reactant, etchant, by-product or radical that it may meet. Such reactions run where doses overlap, and are only analogues of those on a surface. The reaction was listed by rule, so the same pair may react faster in another way, and its molecules may never have been made. Each is taken as a monomer, though some, such as BH3 and many of Al's, dimerise. Formulas show which atoms are joined, and no multiple bonds.", "method": {"program": "PySCF 2.15.1, in Gaussian basis sets with density fitting. Elements beyond Kr have scalar-relativistic core potentials, and lighter ones no relativity.", "search": "The learned potential OrbMol-v2 searched each molecule's shapes, conformers and spins. It sought the path from random guesses with the bonds half made, and by drawing the free molecules together, and followed each saddle down on both sides. Isomers of one complex are taken to interconvert freely.", "structures": "The lowest few forms of each molecule and the lowest path's saddles were relaxed in ωB97X-D3(BJ), in def2-TZVP with def2-SVP on C and H. So were that path's intermediates, and the reactants' complex and the deepest one where the potential binds them by over 34 kJ/mol, in one whole spin. That functional also gave the harmonic vibrations (by finite differences), the dipoles, the Mayer bond orders and the Hirshfeld charges, whose free atoms are spherical, spin-restricted Hartree–Fock ones.", "energies": "Single points on those structures in def2-TZVPD, with no counterpoise correction. ωB97M-V is the main method, and each molecule has the spin that is lowest in it. Open shells are unrestricted, and so is a singlet saddle, pair's complex or molecule with a partly filled d shell, where ωB97X-D3(BJ) finds that lower. Those states were tested for stability only in that functional, from which the others start. The d⁰ molecules of Cr, Ru and Os were tested too, unless a doubt says otherwise, but are taken as open shells only where all four functionals prefer that by 8 kJ/mol or more, since exact exchange favours it. Other singlet molecules are restricted and untested. r²SCAN has no exact exchange, and usually puts barriers too low. Spin–orbit coupling is left out, but for the levels of free O, OH and halogen atoms, which are from separate first-order PBE0 runs in our DFT code.", "CCSD(T)": "On restricted Hartree–Fock orbitals with a frozen core, in def2-TZVPP, plus MP2's change on going to def2-QZVPP. It isn't extrapolated to a complete basis. Transition metals' outer s and p shells, and the d shells of Ga to Br and In to I, are correlated in these valence bases with no counterpoise correction, which overbinds their saddles and complexes (by up to 26 kJ/mol, or 39%, in a few tests in MP2).", "thermal_terms": "Ideal gases at 1 bar, of rigid rotors with unscaled harmonic vibrations, each in one conformer. The entropy of modes under about 100 cm⁻¹ is damped by Grimme's formula. All the methods share these terms.", "rates": "Transition-state theory from the free reactants over each saddle, with Eckart's tunnelling. That is in series with their meeting, as hard spheres 5 Å across, and with the products' parting, by detailed balance with such a meeting (or for a single product, with its falling apart at kT/h). They're forward rates, in the limit of high pressure, with any complex in a steady state. An error of 10 kJ/mol changes one eightfold at 300 °C. The shared entropies' error can be tenfold too, and isn't in the spread."}, "known_errors": ["Against measurements on small molecules, ωB97M-V missed three of our five marks. Its reaction enthalpies are off by 7 kJ/mol on average (8%) in 27 cases with no transition metal, which passed, and by 20 (24%) in 14 with one, which missed. Its 16 rates of abstraction are off threefold on average, which passed. Its 12 other rates are off twentyfold, and their changes between like cases by 106%, which missed. The worst are its only two of transition metals: Ti(NMe2)4 with NH3 is ten million times too slow, for no known reason, and Fe(CO)4 with H2, which changes spin, 20,000 times too fast. Its 20 activation energies are off by 7 kJ/mol (42%), which missed. In that order CCSD(T), which lacks that Ti case, is off by 6%, 16%, elevenfold, eightfold and 21%. Four more cases have no calculated rate. Nearly all the rates are of silanes and germanes, and none is of Mo, W, Ru, Rh or Ir, nor of an exchange between centres, a silylation, an addition to an oxo or a transfer of O.", "In 47 random cases with a rate, most of them small, a separate search from other random starts gave one over ten times higher in 1 (2%), by 300,000 times, and over ten times lower in 2.", "DFT refines only the potential's lowest saddle for a stage, unless that fails. "], "molecules": {"BBr2OCH3": {"spin": "singlet", "reacting_bonds": ["B–Br 1.91 Å, order 1.29"], "charges_e": ["B +0.17"], "dipole_D": 2.57, "symmetry_number": 1}, "CH3OH": {"spin": "singlet", "reacting_bonds": ["H–O 0.96 Å, order 0.98"], "dipole_D": 1.78, "symmetry_number": 1}, "BBr(OCH3)2": {"spin": "singlet", "reacting_bonds": ["B–O 1.35 Å, order 1.37"], "charges_e": ["B +0.24"], "dipole_D": 2.64, "symmetry_number": 1}, "HBr": {"spin": "singlet", "reacting_bonds": ["H–Br 1.42 Å, order 0.99"], "dipole_D": 0.95, "symmetry_number": 1}}, "reaction_enthalpy_at_298_K_kJ_mol": {"ωB97M-V": -68.2, "PW6B95-D3(BJ)": -65.7, "PBE0-D3(BJ)": -60.8, "r²SCAN-D4": -65.7, "CCSD(T)": -65.2, "range": "7.4 kJ/mol, 11% of their mean size", "signs": "agree"}, "of_which_zero_point_kJ_mol": -7.1, "reaction_entropy_at_298_K_J_mol_K": -22.7, "ωB97M-V_reaction_free_energy_at_1_bar_kJ_mol": {"100 °C": -59.6, "200 °C": -57.2, "300 °C": -54.9, "400 °C": -52.6}, "paths": [{"whole_spin": "singlet", "tries": 264, "path": "The lowest found. A lower one may exist.", "stages": [{"saddle_between": "the reactants' complex and the products' complex, by descents in DFT", "imaginary_mode_cm-1": "431i", "enthalpy_over_the_free_reactants_at_298_K_kJ_mol": {"ωB97M-V": 0.2, "PW6B95-D3(BJ)": 6.0, "PBE0-D3(BJ)": -1.5, "r²SCAN-D4": -8.0, "CCSD(T)": 5.5, "range": "14.0 kJ/mol, of values near zero", "signs": "differ"}, "of_which_zero_point_kJ_mol": -0.2, "entropy_at_298_K_J_mol_K": -173.7, "parting": ["B–Br 2.62 Å, order 0.43", "H–O 1.09 Å, order 0.59"], "forming": ["B–O 1.49 Å, order 0.93", "H–Br 1.86 Å, order 0.40"], "charge_on_the_first_reactants_atoms_e": -0.26, "structure_Å": "C 0.00 0.00 0.00; H 0.27 1.00 0.36; H 0.82 -0.70 0.22; H -0.92 -0.34 0.49; O -0.25 0.02 -1.41; B 0.65 0.48 -2.28; Br 2.20 -1.54 -2.90; Br 1.92 1.88 -1.92; C -0.97 -0.34 -4.01; H -1.78 0.25 -3.56; H -1.06 -0.36 -5.10; H -0.96 -1.36 -3.59; O 0.29 0.32 -3.71; H 1.10 -0.41 -3.87"}], "lowest_complexes_found": [{"what": "the reactants' complex", "enthalpy_over_the_free_reactants_at_298_K_kJ_mol": {"ωB97M-V": -34.0, "PW6B95-D3(BJ)": -25.5, "PBE0-D3(BJ)": -31.3, "r²SCAN-D4": -31.2, "range": "8.5 kJ/mol, 28% of their mean size", "signs": "agree"}, "entropy_at_298_K_J_mol_K": -169.1, "parting": ["B–Br 2.01 Å, order 1.13", "H–O 0.97 Å, order 0.91"], "forming": ["B–O 1.59 Å, order 0.72", "H–Br 2.80 Å, order 0.00"], "charge_on_the_first_reactants_atoms_e": -0.38}]}], "rates": {"°C": [100, 200, 300, 400], "log10_rate_constant_cm3_per_molecule_and_s": {"ωB97M-V": [-15.5, -15.4, -15.3, -15.2], "PW6B95-D3(BJ)": [-16.3, -16.0, -15.8, -15.7], "PBE0-D3(BJ)": [-15.3, -15.2, -15.2, -15.1], "r²SCAN-D4": [-14.4, -14.5, -14.6, -14.6], "CCSD(T)": [-16.3, -16.0, -15.8, -15.6], "range": [1.9, 1.5, 1.2, 1.1]}, "ωB97M-V_log10_chance_per_collision": [-6.2, -6.1, -6.0, -6.0], "ωB97M-V_limited_at_300_°C_by": "a saddle", "ωB97M-V_tunnelling_factor_at_the_highest_saddle": [1.1, 1.1, 1.0, 1.0]}, "run_times": ["search over shapes, conformers and spins, with the learned potential OrbMol-v2, 4 runs (2 to 12 atoms): 12 to 66 s each on 4 vCPUs (AMD EPYC, Intel Xeon).", "ωB97X-D3(BJ) relaxations and vibrations, and single points in four functionals, in PySCF, 2 runs (8 to 12 atoms): 271 to 384 s each on 8 vCPUs (AMD EPYC, Intel Xeon).", "ωB97X-D3(BJ) relaxations and vibrations, and single points in four functionals, in PySCF, 2 runs (2 to 6 atoms): 10 to 31 s each on 4 vCPUs (AMD EPYC).", "search for a reaction's path, with the learned potential OrbMol-v2, 2 runs (14 atoms): 215 to 960 s each on 16 vCPUs (AMD EPYC, Intel Xeon).", "ωB97X-D3(BJ) saddle search and vibrations, and single points in four functionals, in PySCF (14 atoms): 2,895 s on 8 vCPUs (AMD EPYC).", "ωB97X-D3(BJ) relaxation of a complex, its vibrations, and single points in four functionals, in PySCF (14 atoms): 925 s on 8 vCPUs (AMD EPYC).", "CCSD(T) in a triple-zeta basis, and MP2 in that and a quadruple-zeta one, in PySCF (14 atoms): 1,602 s on 32 vCPUs (Intel Xeon).", "CCSD(T) in a triple-zeta basis, and MP2 in that and a quadruple-zeta one, in PySCF, 2 runs (8 to 12 atoms): 499 to 549 s each on 16 vCPUs (AMD EPYC, Intel Xeon).", "CCSD(T) in a triple-zeta basis, and MP2 in that and a quadruple-zeta one, in PySCF, 2 runs (2 to 6 atoms): 6 to 21 s each on 4 vCPUs (AMD EPYC)."]}